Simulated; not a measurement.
{"material": "Cmcm Ta₃N₅(001) on P-3m1 Tm₂O₂S(0001)", "family": "junctions of semiconductors and insulators", "design": {"substrate": "Tm2O2S", "film": "Ta3N5", "fit": 1}, "method": "One abrupt interface between two stoichiometric slabs in vacuum, at 0 K, with the film strained to the substrate. Each crystal was relaxed beforehand in r²SCAN+rVV10 in VASP. The learned potential PET-MAD ranked its faces and endings, and with D3 chose the arrangement, and but for a ferromagnet set the film's thinning and inner displacements and each slab's far face, which DFT holds as they are. r²SCAN+rVV10 in our DFT code (PAW, 480 eV, dipole correction) relaxed up to 6 Å on each side of the interface, and the same atoms of each slab alone, for up to three pairs of endings. The values are those of the pair with the highest work of separation less what its two cuts cost in the potential. Band edges are those of the unstrained bulk crystals in HSE06, plus any spin–orbit shift from r²SCAN in VASP, lined up by the atoms' potentials in each slab's middle, and followed to the interface along any field there.", "check_against_measurements": {"summary": "The valence offsets were compared with published measurements on 103 pairs, whatever face was measured, and the conduction offsets on 40, many of them derived from measured gaps. They were 0.91 and 0.93 eV off (root mean square). Half of the valence offsets were within 0.38 eV, but 19 missed by over 1 eV, and the worst by 3.9 eV. Sorted afterwards, those with a face that is said to be made neutral by a partly filled plane, or with a warning of a field, did no better than predicting no change, and those with a gap of over 6 eV were about 1.2 eV off. The work and the dipole are unchecked. About a fifth of the library was added after this comparison: most of its magnets, ordered alloys and semimetals, every crystal of over 24 atoms, and those with Pr, Nd or a noble gas.", "properties": {"valence offset": {"bar": "missed, with a mean error in a change of 0.92 eV, against a bar of 0.35 and 1.76 for predicting no change", "least_change_taken_as_resolved": "0.95 eV"}, "conduction offset": {"bar": "missed, with a mean error in a change of 0.70 eV, against a bar of 0.35 and 1.42 for predicting no change", "least_change_taken_as_resolved": "0.95 eV"}}}, "known_limit": "Where our DFT code holds a lanthanide's 4f shell in the core, it uses pslibrary's PAW files with an added f projector. That projector was set by agreement with VASP, so a repeat in VASP isn't wholly independent. Our DFT code often warns that a k-mesh, which is shifted off Γ, lacks the crystal's symmetry. For 107 bulk crystals with that warning, the HSE06 gaps were within 0.1 eV of VASP's. Its effect on the slabs is untested.", "warnings": ["The 4f electrons of Tm are held in the core, as for a trivalent atom.", "Nothing tests whether the two crystals would react, or whether this interface could be grown. Other faces, endings or oxygen contents can give very different values."], "caution": "Some of these results are doubtful; see the notes after them.", "substrate": {"formula": "Tm2O2S", "space_group": "P-3m1", "lattice_lengths_A": [3.705, 3.705, 6.474], "face": "(0001)", "cells_in_the_ending": 1, "outer_planes_before_relaxing": "O, Tm at 0.6 Å, S at 2.4 Å", "hse06_gap_eV": 4.13, "spin_orbit_coupling_included": true, "bare_ionisation_energy_eV": 5.89, "bare_electron_affinity_eV": 1.76}, "film": {"formula": "Ta3N5", "space_group": "Cmcm", "lattice_lengths_A": [3.874, 10.24, 10.272], "face": "(001)", "cells_in_the_ending": 1, "outer_planes_before_relaxing": "TaN, N at 0.6 Å, TaN at 2.0 Å", "hse06_gap_eV": 2.24, "spin_orbit_coupling_included": true, "bare_ionisation_energy_eV": 6.05, "bare_electron_affinity_eV": 3.81}, "fit": "3 cells of Ta₃N₅(001) on 5 of Tm₂O₂S(0001), with [100] along [11-20], in 59.5 Å² and 195 atoms; the film is strained by +4.5% and −4.3% in the plane and +0.3% along its normal", "values": {"valence_offset_eV": 0.1, "conduction_offset_eV": -1.8, "work_of_separation_J_per_m2": 1.38, "shortest_distance_across_A": 2.04, "interface_dipole_eV": 0.25, "alignment": "between types I and II, as the two valence edges are nearly level"}, "standard_errors": {}, "definitions": {"valence_offset_eV": "The film's valence edge less the substrate's.", "conduction_offset_eV": "The film's conduction edge less the substrate's.", "work_of_separation_J_per_m2": "The energy to part the interface into two relaxed slabs, with the film still strained.", "shortest_distance_across_A": "The shortest distance between an atom of the substrate and one of the film.", "interface_dipole_eV": "How far joining raises the film's levels against the substrate's, from where a common vacuum level puts them."}, "search": ["the learned potential PET-MAD, with D3's dispersion, relaxed 32 placings, and has a work of separation of 1.30 J/m² for this one", "Tm₂O₂S ends, before relaxing and in one cell of its face, in O, Tm at 0.6 Å, S at 2.4 Å", "Ta₃N₅ ends, before relaxing and in one cell of its face, in TaN, N at 0.6 Å, TaN at 2.0 Å", "the potential has no spin, and was given Y in place of Tm"], "other_endings": [], "bonding": "shortest distance across 2.04 Å (Ta–O, the film's atom first); contacts within 1.17 times their covalent radii and 0.7 Å of both atoms' shortest: Ta–O 5.0 per nm² at 2.04–2.14 Å, N–Tm 8.4 per nm² at 2.40–3.03 Å", "structure": {"cell_A": [[3.705, 0.0, 0.0], [-1.853, 16.045, 0.0], [0.0, 0.0, 60.48]], "symbols": "O Tm S Tm O O Tm S Tm O O Tm S Tm O O Tm S Tm O O Tm S Tm O O Tm S Tm O O Tm S Tm O O Tm S Tm O O Tm S Tm O O Tm S Tm O O Tm S Tm O O Tm S Tm O O Tm S Tm O O Tm S Tm O O Tm S Tm O Ta N N Ta N N N Ta Ta N N Ta N N N Ta Ta N N Ta N N N Ta Ta N N Ta N N N Ta Ta N N Ta N N N Ta Ta N N Ta N N N Ta Ta N N Ta N N N Ta Ta N N Ta N N N Ta Ta N N Ta N N N Ta Ta N N Ta N N N Ta Ta N N Ta N N N Ta Ta N N Ta N N N Ta Ta N N Ta N N N Ta Ta N N Ta N N N Ta Ta N N Ta N N N Ta", "substrate_atoms": 75, "positions_from_the_learned_potential_A": [[-0.0, 2.14, 7.89], [1.85, 1.07, 8.51], [3.7, 0.0, 10.41], [-0.0, 2.14, 12.3], [1.85, 1.07, 12.92], [0.0, 2.14, 14.59], [1.85, 1.07, 15.16], [0.0, 0.0, 16.99], [0.0, 2.14, 18.83], [1.85, 1.07, 19.39], [-0.03, 2.14, 21.12], [1.82, 1.07, 21.7], [3.6, 0.06, 23.61], [3.3, 2.22, 25.6], [1.36, 1.02, 26.18], [1.85, 5.35, 7.89], [-0.0, 4.28, 8.51], [1.85, 3.21, 10.41], [1.85, 5.35, 12.3], [0.0, 4.28, 12.92], [1.85, 5.35, 14.59], [0.0, 4.28, 15.16], [1.85, 3.21, 16.99], [1.85, 5.35, 18.83], [0.0, 4.28, 19.39], [1.84, 5.35, 21.13], [-0.02, 4.29, 21.7], [1.73, 3.14, 23.58], [1.8, 5.3, 25.2], [-0.06, 4.32, 25.91], [-0.0, 8.56, 7.89], [1.85, 7.49, 8.51], [-0.0, 6.42, 10.41], [-0.0, 8.56, 12.3], [1.85, 7.49, 12.92], [0.0, 8.56, 14.59], [1.85, 7.49, 15.16], [0.0, 6.42, 16.99], [0.0, 8.56, 18.83], [1.85, 7.49, 19.39], [0.02, 8.58, 21.16], [1.87, 7.51, 21.75], [0.02, 6.45, 23.55], [0.58, 8.58, 26.36], [2.45, 7.25, 26.35], [1.85, 11.77, 7.89], [-0.0, 10.7, 8.51], [1.85, 9.63, 10.41], [1.85, 11.77, 12.3], [0.0, 10.7, 12.92], [1.85, 11.77, 14.59], [0.0, 10.7, 15.16], [1.85, 9.63, 16.99], [1.85, 11.77, 18.83], [0.0, 10.7, 19.39], [1.87, 11.73, 21.17], [0.02, 10.68, 21.8], [1.96, 9.58, 23.87], [2.19, 11.87, 25.4], [0.4, 10.97, 26.27], [-0.0, 14.98, 7.89], [1.85, 13.91, 8.51], [-0.0, 12.84, 10.41], [-0.0, 14.97, 12.3], [1.85, 13.91, 12.92], [0.0, 14.98, 14.59], [1.85, 13.91, 15.16], [0.0, 12.84, 16.99], [0.0, 14.98, 18.83], [1.85, 13.91, 19.39], [-0.0, 14.98, 21.13], [1.86, 13.91, 21.69], [0.1, 12.88, 23.54], [-0.1, 14.95, 25.43], [1.77, 13.94, 25.9], [2.69, 6.46, 52.24], [0.84, 7.11, 52.59], [0.84, 10.0, 51.81], [0.84, 8.43, 50.72], [2.69, 7.58, 50.61], [0.84, 9.78, 49.16], [0.84, 7.02, 48.78], [2.69, 6.32, 48.54], [0.84, 8.86, 47.36], [2.69, 8.15, 47.2], [2.69, 5.4, 46.75], [2.69, 6.98, 45.4], [0.84, 7.74, 45.39], [2.69, 5.4, 44.04], [2.69, 8.15, 43.58], [0.84, 8.86, 43.41], [2.69, 6.29, 42.22], [0.84, 7.01, 42.06], [0.83, 9.76, 41.59], [0.84, 8.17, 40.24], [2.69, 7.41, 40.24], [0.84, 9.75, 38.89], [0.84, 7.01, 38.43], [2.69, 6.29, 38.27], [0.84, 8.86, 37.06], [2.69, 8.15, 36.9], [2.69, 5.4, 36.45], [2.69, 6.98, 35.09], [0.84, 7.74, 35.09], [2.69, 5.4, 33.74], [2.69, 8.15, 33.28], [0.84, 8.86, 33.11], [2.68, 6.29, 31.97], [0.82, 7.02, 31.78], [0.79, 9.78, 31.3], [0.75, 8.24, 29.95], [2.61, 7.44, 29.99], [0.78, 9.65, 28.55], [0.72, 7.03, 28.18], [2.59, 6.34, 28.28], [0.84, 11.81, 52.24], [-1.01, 12.46, 52.59], [-1.01, 15.35, 51.81], [-1.01, 13.78, 50.72], [0.84, 12.93, 50.61], [-1.01, 15.13, 49.16], [-1.02, 12.37, 48.78], [0.84, 11.67, 48.54], [-1.02, 14.21, 47.36], [0.84, 13.49, 47.2], [0.84, 10.74, 46.75], [0.84, 12.33, 45.4], [-1.02, 13.09, 45.39], [0.83, 10.75, 44.04], [0.84, 13.49, 43.58], [-1.01, 14.21, 43.41], [0.84, 11.64, 42.22], [-1.02, 12.36, 42.06], [-1.02, 15.11, 41.59], [-1.02, 13.52, 40.24], [0.84, 12.76, 40.24], [-1.01, 15.1, 38.89], [-1.02, 12.36, 38.43], [0.84, 11.64, 38.27], [-1.02, 14.21, 37.06], [0.84, 13.49, 36.9], [0.84, 10.74, 36.45], [0.84, 12.33, 35.09], [-1.02, 13.09, 35.09], [0.83, 10.75, 33.74], [0.84, 13.49, 33.28], [-1.01, 14.21, 33.11], [0.8, 11.69, 31.94], [-1.06, 12.38, 31.71], [-1.06, 15.12, 31.28], [-1.08, 13.65, 29.76], [0.73, 12.8, 29.88], [-0.77, 15.16, 28.55], [-1.21, 12.22, 28.03], [0.67, 11.51, 28.24], [0.84, 1.11, 52.24], [2.69, 1.76, 52.59], [2.69, 4.65, 51.81], [2.69, 3.09, 50.72], [0.84, 2.23, 50.61], [2.69, 4.43, 49.16], [2.69, 1.67, 48.78], [0.84, 0.97, 48.54], [2.69, 3.51, 47.36], [0.84, 2.8, 47.2], [0.84, 0.05, 46.75], [0.84, 1.63, 45.4], [2.69, 2.39, 45.39], [0.83, 0.05, 44.04], [0.84, 2.8, 43.58], [2.69, 3.51, 43.41], [0.84, 0.94, 42.22], [2.69, 1.66, 42.06], [2.69, 4.41, 41.59], [2.69, 2.82, 40.24], [0.84, 2.06, 40.24], [2.69, 4.41, 38.89], [2.69, 1.66, 38.43], [0.84, 0.94, 38.27], [2.69, 3.51, 37.06], [0.84, 2.8, 36.9], [0.84, 0.05, 36.45], [0.84, 1.63, 35.09], [2.69, 2.39, 35.09], [0.83, 0.05, 33.74], [0.84, 2.8, 33.28], [2.69, 3.51, 33.11], [0.88, 0.96, 31.92], [2.76, 1.69, 31.73], [2.79, 4.44, 31.32], [2.85, 2.99, 29.8], [1.03, 2.14, 29.91], [2.55, 4.53, 28.66], [3.01, 1.75, 28.01], [1.13, 0.96, 28.22]], "relaxed_positions_A": [[-0.0, 2.14, 7.89], [1.85, 1.07, 8.51], [3.7, 0.0, 10.41], [-0.0, 2.14, 12.3], [1.85, 1.07, 12.92], [0.0, 2.14, 14.59], [1.85, 1.07, 15.16], [0.0, 0.0, 16.99], [0.0, 2.14, 18.83], [1.85, 1.07, 19.39], [-0.03, 2.14, 21.04], [1.82, 1.07, 21.6], [3.6, 0.04, 23.45], [3.33, 2.2, 25.36], [1.38, 1.02, 25.9], [1.85, 5.35, 7.89], [-0.0, 4.28, 8.51], [1.85, 3.21, 10.41], [1.85, 5.35, 12.3], [0.0, 4.28, 12.92], [1.85, 5.35, 14.59], [0.0, 4.28, 15.16], [1.85, 3.21, 16.99], [1.85, 5.35, 18.83], [0.0, 4.28, 19.39], [1.85, 5.35, 21.06], [-0.02, 4.29, 21.6], [1.74, 3.14, 23.42], [1.83, 5.25, 25.03], [-0.04, 4.28, 25.67], [-0.0, 8.56, 7.89], [1.85, 7.49, 8.51], [-0.0, 6.42, 10.41], [-0.0, 8.56, 12.3], [1.85, 7.49, 12.92], [0.0, 8.56, 14.59], [1.85, 7.49, 15.16], [0.0, 6.42, 16.99], [0.0, 8.56, 18.83], [1.85, 7.49, 19.39], [0.02, 8.58, 21.08], [1.87, 7.5, 21.65], [0.04, 6.43, 23.41], [0.56, 8.57, 26.07], [2.43, 7.28, 26.08], [1.85, 11.77, 7.89], [-0.0, 10.7, 8.51], [1.85, 9.63, 10.41], [1.85, 11.77, 12.3], [0.0, 10.7, 12.92], [1.85, 11.77, 14.59], [0.0, 10.7, 15.16], [1.85, 9.63, 16.99], [1.85, 11.77, 18.83], [0.0, 10.7, 19.39], [1.87, 11.74, 21.08], [0.02, 10.68, 21.68], [1.97, 9.59, 23.69], [2.19, 11.9, 25.22], [0.41, 10.97, 25.99], [-0.0, 14.98, 7.89], [1.85, 13.91, 8.51], [-0.0, 12.84, 10.41], [-0.0, 14.97, 12.3], [1.85, 13.91, 12.92], [0.0, 14.98, 14.59], [1.85, 13.91, 15.16], [0.0, 12.84, 16.99], [0.0, 14.98, 18.83], [1.85, 13.91, 19.39], [-0.01, 14.98, 21.05], [1.86, 13.91, 21.6], [0.08, 12.88, 23.38], [-0.14, 14.94, 25.26], [1.73, 13.95, 25.67], [2.69, 6.45, 51.95], [0.84, 7.1, 52.31], [0.84, 9.98, 51.52], [0.84, 8.42, 50.44], [2.69, 7.57, 50.33], [0.84, 9.77, 48.87], [0.83, 7.0, 48.5], [2.69, 6.31, 48.26], [0.83, 8.85, 47.08], [2.69, 8.13, 46.92], [2.69, 5.38, 46.46], [2.69, 6.97, 45.11], [0.83, 7.73, 45.11], [2.68, 5.38, 43.75], [2.69, 8.13, 43.3], [0.84, 8.85, 43.13], [2.69, 6.28, 41.93], [0.83, 7.0, 41.78], [0.83, 9.75, 41.31], [0.83, 8.16, 39.95], [2.69, 7.4, 39.96], [0.84, 9.74, 38.6], [0.83, 7.0, 38.14], [2.69, 6.28, 37.99], [0.83, 8.85, 36.78], [2.69, 8.13, 36.62], [2.69, 5.38, 36.16], [2.69, 6.97, 34.81], [0.83, 7.73, 34.81], [2.68, 5.38, 33.45], [2.69, 8.13, 33.0], [0.84, 8.85, 32.83], [2.68, 6.28, 31.67], [0.81, 7.01, 31.49], [0.79, 9.77, 31.01], [0.74, 8.27, 29.66], [2.6, 7.45, 29.72], [0.69, 9.62, 28.24], [0.7, 7.0, 27.88], [2.57, 6.36, 28.01], [0.84, 11.8, 51.95], [-1.02, 12.45, 52.31], [-1.02, 15.33, 51.52], [-1.02, 13.77, 50.44], [0.84, 12.92, 50.33], [-1.02, 15.12, 48.87], [-1.02, 12.35, 48.5], [0.83, 11.65, 48.26], [-1.02, 14.2, 47.08], [0.83, 13.48, 46.92], [0.83, 10.73, 46.46], [0.84, 12.32, 45.11], [-1.02, 13.08, 45.11], [0.83, 10.73, 43.75], [0.84, 13.48, 43.3], [-1.02, 14.2, 43.13], [0.83, 11.63, 41.93], [-1.02, 12.35, 41.78], [-1.02, 15.09, 41.31], [-1.02, 13.51, 39.95], [0.83, 12.75, 39.96], [-1.02, 15.09, 38.6], [-1.02, 12.34, 38.14], [0.83, 11.63, 37.99], [-1.02, 14.2, 36.78], [0.83, 13.48, 36.62], [0.83, 10.73, 36.16], [0.84, 12.32, 34.81], [-1.02, 13.08, 34.81], [0.83, 10.73, 33.45], [0.84, 13.48, 33.0], [-1.02, 14.2, 32.83], [0.8, 11.68, 31.65], [-1.06, 12.37, 31.43], [-1.05, 15.1, 31.0], [-1.08, 13.69, 29.48], [0.73, 12.82, 29.58], [-0.74, 15.15, 28.21], [-1.23, 12.18, 27.72], [0.63, 11.49, 27.95], [0.84, 1.1, 51.95], [2.69, 1.75, 52.31], [2.69, 4.64, 51.52], [2.69, 3.07, 50.44], [0.84, 2.22, 50.33], [2.69, 4.42, 48.87], [2.69, 1.66, 48.5], [0.83, 0.96, 48.26], [2.69, 3.5, 47.08], [0.83, 2.78, 46.92], [0.83, 0.04, 46.46], [0.84, 1.62, 45.11], [2.69, 2.38, 45.11], [0.83, 0.04, 43.75], [0.84, 2.78, 43.3], [2.69, 3.5, 43.13], [0.83, 0.93, 41.93], [2.69, 1.65, 41.78], [2.68, 4.4, 41.31], [2.69, 2.81, 39.95], [0.83, 2.05, 39.96], [2.69, 4.39, 38.6], [2.69, 1.65, 38.14], [0.83, 0.93, 37.99], [2.69, 3.5, 36.78], [0.83, 2.78, 36.62], [0.83, 0.04, 36.16], [0.84, 1.62, 34.81], [2.69, 2.38, 34.81], [0.83, 0.04, 33.45], [0.84, 2.78, 33.0], [2.69, 3.5, 32.83], [0.88, 0.95, 31.63], [2.76, 1.67, 31.45], [2.79, 4.42, 31.04], [2.85, 3.03, 29.51], [1.03, 2.15, 29.62], [2.51, 4.52, 28.33], [3.02, 1.73, 27.72], [1.15, 0.96, 27.94]], "largest_force_eV_per_A": 0.022}, "notes_on_the_results": {"warnings": ["The slab of Tm₂O₂S carries a field, by which its levels are put 0.16 eV higher at the interface than in its middle. The values are less sure for that."]}, "run_times": ["structure search with the learned potential PET-MAD and D3 (195 atoms): 306 s on 16 vCPUs (AMD EPYC).", "r²SCAN+rVV10 potentials and edges of a bulk crystal in our DFT code, 2 runs (5 to 16 atoms): 6 to 8 s each on 16 vCPUs (AMD EPYC, Intel Xeon).", "HSE06 band edges of a bulk crystal in our DFT code (5 atoms): 21 s on 16 vCPUs (AMD EPYC).", "HSE06 band edges of a bulk crystal in our DFT code (16 atoms): 13 s on 16 vCPUs (AMD EPYC).", "r²SCAN+rVV10 relaxation of a slab in our DFT code, 3 runs (75 to 195 atoms): 97 to 1,387 s each on 16 vCPUs (AMD EPYC).", "r²SCAN+rVV10 single point of a slab in our DFT code, 3 runs (75 to 195 atoms): 62 to 316 s each on 16 vCPUs (AMD EPYC)."]}